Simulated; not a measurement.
{"property": "how strain changes a point defect's energies", "host": "bixbyite Y2O3", "formula": "Y2O3", "defect": "Ti on a site of Y", "symbol": "Ti_Y", "method": "Plane-wave PAW DFT, in a supercell of 160 sites with one k-point away from Γ, Gaussian smearing of 0.01 eV and no symmetry, at 0 K and without vibrations, dispersion or spin–orbit coupling. Each charge starts from its own lowest site, structure and spin, which a search of many sites, rebonded shapes and random moves had found in r²SCAN and HSE06, without strain. HSE06 relaxed the atoms to 0.005 eV/Å without strain, and to 0.01 at each strain of the series. DD-r²SCAN and r²SCAN each moved the atoms again, without strain. Each method has its own lattice and elastic constants, and its cutoff's middle is 510 eV in HSE06, 570 eV in DD-r²SCAN and 570 eV in r²SCAN. DD-r²SCAN is a dielectric-dependent global hybrid on r²SCAN, whose 26.7% of exact exchange is the inverse of r²SCAN's optical permittivity. Each relaxed cell was searched for lower electronic states, with an open shell's net spin held. A strained one starts from the unstrained structure and magnetic order, so another form may come lower under strain. Dipoles come from the stress less the perfect supercell's, averaged over the defect's own symmetry. Charged formation energies have Kumagai and Oba's correction, with r²SCAN's static permittivity and its slope in the strain. Their dipoles take the band edge's own slope, in place of the program's estimated offset.", "known_error": "Against measurements, and as a share of their mean size, HSE06 missed the volumes of 12 dopants in Si, Ge, GaAs and diamond by 20% on average, the pressure shifts of 16 levels in Si, Ge, GaAs and InP by 19%, and the traceless dipoles of 6 defects in Si and diamond by 26%, with every clear sign right. Most of those levels' shifts are largely the band's own. No other host was checked, and so no oxide or nitride.", "definitions": "Strain and stress are positive in tension. The conventional cell's a lies along x and its b in the plane of x and y, and tensors are listed as xx, yy, zz, yz, xz and xy. The elastic dipole is minus the formation energy's slope in the strain, with the atoms' chemical potentials fixed. The relaxation volume is that energy's slope in the pressure, where 1 Å³ is 6.24 meV/GPa. It's the crystal's change of volume at a fixed number of sites. An atom's listed neighbours are only its nearest, and may leave out bonds that are over about a tenth longer. A charged defect's values depend on where its electrons go, and have the Fermi level tied to the valence band's top unless they name the conduction band. Where a strain splits either edge, dipoles and slopes take its mean, while the series takes the highest valence state and the lowest conduction one. Under biaxial strain the crystal is a film on the named plane with a free face, and under uniaxial stress a bar along the named direction with free sides, both by linear elasticity. Slopes are for the printed orientation under each equivalent plane or direction. The series takes at each sign the one that lowers the energy most, as if the defect could turn. Each charge is oriented and turned by itself, so the difference of two charges' printed slopes needn't be a level's. The values hold only for the printed form and its copies under the host's symmetry. Any form on an unlike site or along an unlike bond wasn't strained, though it can lie close in energy and have slopes of the other sign.", "notes": ["By the search it can also take the charge +2, at which it wasn't strained.", "All the methods share a supercell and k-point that needn't have the host's symmetry. Where an unpaired electron has nearly equal orbitals to choose from, that can pick one or turn the dipole.", "The series has no value for the charge -1 at any strain, since its run didn't finish."], "host_crystal": {"space_group": "Ia-3", "a_b_c_Å": {"HSE06": [10.587, 10.587, 10.587], "DD-r²SCAN": [10.566, 10.566, 10.566], "r²SCAN": [10.609, 10.609, 10.609]}, "volume_per_atom_Å3": {"HSE06": 14.83, "DD-r²SCAN": 14.75, "r²SCAN": 14.93}, "bulk_modulus_GPa": {"HSE06": 149, "DD-r²SCAN": 156, "r²SCAN": 149}, "elastic_constants_in_HSE06_GPa": {"C11": 226, "C12": 110, "C44": 76}, "band_gap_eV": {"HSE06": 5.69, "DD-r²SCAN": 6.87, "r²SCAN": 4.67}, "gap_under_pressure_meV_per_GPa": {"HSE06": 28.9, "DD-r²SCAN": 29.2, "r²SCAN": 27.2}, "dipole_to_add_per_unit_charge_for_the_conduction_band_in_HSE06_eV": [4.3, 4.3, 4.3, 0.0, 0.0, 0.0]}, "states": [{"charge": 1, "net_spin_μB": 0, "structure_in_HSE06": {"point_group_within_0.1_Å": "-3", "in_words": "One Ti has 6 O at 2.02 to 2.03 Å, and lies on a site of Y, which in the perfect crystal has 6 neighbours at a mean 2.28 Å.", "nearest_atoms_Å": ["Ti 0.00 0.00 0.00", "O -1.27 1.33 -0.84", "O -0.84 -1.28 -1.33", "O 1.28 -1.33 0.84", "O 0.84 1.27 1.33", "O 1.33 0.84 -1.28", "O -1.33 -0.84 1.27"]}, "Bader_charges_and_volumes_in_HSE06": "Ti +2.44 e and 7.3 Å³; the perfect host's O -1.49 e and 16.2 Å³; the perfect host's Y +2.23 e and 12.8 Å³", "elastic_dipole_eV": {"HSE06": [-14.1, -14.1, -14.1, 1.3, -1.3, -1.3], "DD-r²SCAN": [-15.1, -15.1, -15.1, 1.3, -1.3, -1.3], "r²SCAN": [-14.0, -14.0, -14.0, 1.2, -1.2, -1.2]}, "relaxation_volume_Å3": {"HSE06": -15.2, "DD-r²SCAN": -15.5, "r²SCAN": -15.1}, "relaxation_volume_with_the_Fermi_level_at_the_conduction_band_Å3": {"HSE06": -10.6, "DD-r²SCAN": -10.8, "r²SCAN": -10.7}, "slopes_of_the_formation_energy": {"meV_per_%_of_biaxial_strain": {"(0 0 1), (0 1 0), (1 0 0)": {"HSE06": 144, "DD-r²SCAN": 151, "r²SCAN": 139}}, "meV_per_%_of_strain_under_uniaxial_stress": {"[1 1 0], [1 0 1], [0 1 -1]": {"HSE06": 74, "DD-r²SCAN": 76, "r²SCAN": 70}, "[1 -1 0], [1 0 -1], [0 1 1]": {"HSE06": 42, "DD-r²SCAN": 46, "r²SCAN": 42}}}}, {"charge": 0, "net_spin_μB": 1, "structure_in_HSE06": {"point_group_within_0.04_Å": "-3", "in_words": "One Ti has 6 O at 2.14 Å, and lies on a site of Y, which in the perfect crystal has 6 neighbours at a mean 2.28 Å. The largest moments, in μB, are 0.89 on Ti.", "nearest_atoms_Å": ["Ti 0.00 0.00 0.00", "O -1.32 1.40 -0.95", "O -0.95 -1.32 -1.40", "O 1.32 -1.40 0.95", "O 0.95 1.32 1.40", "O 1.40 0.95 -1.32", "O -1.40 -0.95 1.32"]}, "Bader_charges_and_volumes_in_HSE06": "Ti +2.08 e and 9.4 Å³", "elastic_dipole_eV": {"HSE06": [-9.8, -9.8, -9.8, 0.4, -0.4, -0.4], "DD-r²SCAN": [-10.3, -10.3, -10.3, 0.4, -0.4, -0.4], "r²SCAN": [-10.0, -10.0, -10.0, 0.2, -0.2, -0.2]}, "relaxation_volume_Å3": {"HSE06": -10.5, "DD-r²SCAN": -10.6, "r²SCAN": -10.8}, "slopes_of_the_formation_energy": {"meV_per_%_of_biaxial_strain": {"(0 0 1), (0 1 0), (1 0 0)": {"HSE06": 100, "DD-r²SCAN": 103, "r²SCAN": 99}}, "meV_per_%_of_strain_under_uniaxial_stress": {"[1 1 0], [1 0 1], [0 1 -1]": {"HSE06": 45, "DD-r²SCAN": 46, "r²SCAN": 43}, "[1 -1 0], [1 0 -1], [0 1 1]": {"HSE06": 35, "DD-r²SCAN": 38, "r²SCAN": 37}}}}, {"charge": -1, "net_spin_μB": 2, "structure_in_HSE06": {"point_group_within_0.04_Å": "-3", "in_words": "One Ti has 6 O at 2.27 to 2.29 Å, and lies on a site of Y, which in the perfect crystal has 6 neighbours at a mean 2.28 Å. The largest moments, in μB, are 1.66 on Ti.", "nearest_atoms_Å": ["Ti 0.00 0.00 0.00", "O -1.38 1.48 -1.04", "O -1.04 -1.38 -1.48", "O 1.38 -1.49 1.04", "O 1.04 1.38 1.48", "O -1.49 -1.06 1.38", "O 1.49 1.06 -1.38"]}, "Bader_charges_and_volumes_in_HSE06": "Ti +1.60 e and 12.4 Å³", "elastic_dipole_eV": {"HSE06": [-3.1, -3.1, -3.1, 0.5, -0.5, -0.5], "DD-r²SCAN": [-3.0, -3.0, -3.0, 0.6, -0.6, -0.6], "r²SCAN": [-3.9, -3.9, -3.9, 0.5, -0.5, -0.5]}, "relaxation_volume_Å3": {"HSE06": -3.3, "DD-r²SCAN": -3.1, "r²SCAN": -4.2}, "relaxation_volume_with_the_Fermi_level_at_the_conduction_band_Å3": {"HSE06": -8.0, "DD-r²SCAN": -7.8, "r²SCAN": -8.5}, "slopes_of_the_formation_energy": {"meV_per_%_of_biaxial_strain": {"(0 0 1), (0 1 0), (1 0 0)": {"HSE06": 31, "DD-r²SCAN": 30, "r²SCAN": 39}}, "meV_per_%_of_strain_under_uniaxial_stress": {"[1 1 0], [1 0 1], [0 1 -1]": {"HSE06": 19, "DD-r²SCAN": 20, "r²SCAN": 21}, "[1 -1 0], [1 0 -1], [0 1 1]": {"HSE06": 6, "DD-r²SCAN": 5, "r²SCAN": 10}}}}], "levels": [{"transition": "(+1/0)", "above_the_valence_band_eV": {"HSE06": 3.68, "DD-r²SCAN": 4.22, "r²SCAN": 3.26}, "growth_of_its_distance_from_the_valence_band_meV_per_GPa": {"HSE06": 29, "DD-r²SCAN": 30, "r²SCAN": 27}, "growth_of_its_distance_from_the_conduction_band_meV_per_GPa": {"HSE06": 0, "DD-r²SCAN": -1, "r²SCAN": 0}}, {"transition": "(0/-1)", "above_the_valence_band_eV": {"HSE06": 5.28, "DD-r²SCAN": 5.95, "r²SCAN": 4.54}, "growth_of_its_distance_from_the_valence_band_meV_per_GPa": {"HSE06": 45, "DD-r²SCAN": 47, "r²SCAN": 41}, "growth_of_its_distance_from_the_conduction_band_meV_per_GPa": {"HSE06": -16, "DD-r²SCAN": -18, "r²SCAN": -14}}], "agreement_of_the_methods": "Each of the defect's volumes and slopes has 3 methods. Of the 17 that aren't close to zero, they agree on every sign, and their range is a median 9% of the largest size. They agree on the order of the charges' volumes.", "series_in_HSE06": {"hydrostatic_pressure": {"volume_change_%": [-1.5, 0.0, 1.5], "pressure_GPa": [2.31, 0.0, -2.16], "band_gap_eV": [5.75, 5.685, 5.621], "charge_+1": {"change_in_formation_energy_meV": [-216, 0, 206], "the_same_at_the_conduction_band_meV": [-152, 0, 142], "mean_distance_from_Ti_to_its_6_nearest_O_Å": [2.015, 2.024, 2.032]}, "charge_0": {"change_in_formation_energy_meV": [-150, 0, 143], "mean_distance_from_Ti_to_its_6_nearest_O_Å": [2.129, 2.141, 2.152]}, "charge_-1": {"change_in_formation_energy_meV": [null, 0, null], "mean_distance_from_Ti_to_its_6_nearest_O_Å": [null, 2.281, null]}, "(+1/0)_above_the_valence_band_eV": [3.742, 3.675, 3.612], "(0/-1)_above_the_valence_band_eV": [null, 5.278, null]}, "biaxial_strain_on_(0 0 1)_unless_another_is_named": {"strain_%": [-2.0, -1.0, 0.0, 1.0, 2.0], "stress_GPa": [-4.82, -2.34, 0.0, 2.22, 4.31], "volume_change_per_unit_strain": 1.02, "band_gap_eV": [5.732, 5.714, 5.685, 5.617, 5.537], "rise_of_the_valence_top_beyond_its_mean_slope_meV": [33, 13, 0, 23, 56], "charge_+1": {"change_in_formation_energy_meV": [-259, -132, 0, 166, 338], "the_same_at_the_conduction_band_meV": [-212, -103, 0, 97, 190], "mean_distance_from_Ti_to_its_6_nearest_O_Å": [2.013, 2.018, 2.024, 2.03, 2.036]}, "charge_0": {"change_in_formation_energy_meV": [-212, -103, 0, 96, 180], "mean_distance_from_Ti_to_its_6_nearest_O_Å": [2.128, 2.134, 2.141, 2.149, 2.16]}, "charge_-1": {"change_in_formation_energy_meV": [null, null, 0, null, null], "mean_distance_from_Ti_to_its_6_nearest_O_Å": [null, null, 2.281, null, null]}, "(+1/0)_above_the_valence_band_eV": [3.722, 3.704, 3.675, 3.605, 3.517], "(0/-1)_above_the_valence_band_eV": [null, null, 5.278, null, null]}, "uniaxial_stress_along_[1 1 0]_unless_another_is_named": {"strain_%": [-1.0, 0.0, 1.0], "stress_GPa": [-1.86, 0.0, 1.8], "volume_change_per_unit_strain": 0.41, "band_gap_eV": [5.696, 5.685, 5.658], "rise_of_the_valence_top_beyond_its_mean_slope_meV": [5, 0, 8], "charge_+1": {"direction": ["[1 1 0]", null, "[1 -1 0]"], "change_in_formation_energy_meV": [-69, 0, 49], "the_same_at_the_conduction_band_meV": [-58, 0, 22], "mean_distance_from_Ti_to_its_6_nearest_O_Å": [2.022, 2.024, 2.026]}, "charge_0": {"direction": ["[1 1 0]", null, "[1 -1 0]"], "change_in_formation_energy_meV": [-47, 0, 33], "mean_distance_from_Ti_to_its_6_nearest_O_Å": [2.139, 2.141, 2.144]}, "charge_-1": {"change_in_formation_energy_meV": [null, 0, null], "mean_distance_from_Ti_to_its_6_nearest_O_Å": [null, 2.281, null]}, "(+1/0)_above_the_valence_band_eV": [3.697, 3.675, 3.659], "(0/-1)_above_the_valence_band_eV": [null, 5.278, null]}}, "run_times": ["HSE06 relaxation and search for lower states of the perfect supercell, in the DFT code (160 atoms): 39 s on one H200.", "HSE06 relaxation and search for lower states, in the DFT code, 3 runs (160 atoms): 1,074 to 8,404 s each on 16 vCPUs (AMD EPYC, AMD EPYC 9755).", "HSE06 relaxations and searches for lower states under strain of the perfect supercell, in the DFT code, 4 runs (160 atoms): 63 to 116 s each on one H200.", "HSE06 relaxations and searches for lower states under strain, in the DFT code, 2 runs (160 atoms): 18,017 to 25,217 s each on 16 vCPUs (Intel Xeon).", "DD-r²SCAN relaxation and search for lower states of the perfect supercell, in the DFT code (160 atoms): 51 s on one H200.", "DD-r²SCAN relaxation and search for lower states, in the DFT code, 3 runs (160 atoms): 58 to 141 s each on one H100.", "r²SCAN relaxation and search for lower states of the perfect supercell, in the DFT code (160 atoms): 117 s on 16 vCPUs (AMD EPYC).", "r²SCAN relaxation and search for lower states, in the DFT code, 3 runs (160 atoms): 588 to 1,262 s each on 16 vCPUs (AMD EPYC 9755, Intel Xeon)."]}